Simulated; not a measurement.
{"series": "Reactions of Ir(CH2CHCHCH2)Cp in the gas: exchange at Ir–Cp", "what_changes": "the other molecule", "about": "These values are gathered from the members' own records, and the series may have further members that aren't given here. A pair of members is compared in the methods that have both. The methods disagree on it if two put it in opposite orders, each by more than any stated margin, and it's otherwise too close to tell if one is within that margin. Signs are counted likewise. A percentage is null where the mean size is within the margin. Agreement between methods doesn't show that they're right.", "quantities": [{"quantity": "the reaction's enthalpy at 298 K, in kJ/mol", "methods_and_checks": ["Single points in def2-TZVPD in PySCF, on ωB97X-D3(BJ) structures (or in a few cases ωB97X-V's) that the learned potential OrbMol-v2 proposed, with harmonic thermal terms. Each is one reaction of free molecules in the gas, which was listed by rule, and the pair may react faster in another way. Against measurements on small molecules, ωB97M-V missed three of our five marks. Its reaction enthalpies are off by 7 kJ/mol on average (8%) in 27 cases with no transition metal, which passed, and by 20 (24%) in 14 with one, which missed. Its 16 rates of abstraction are off threefold on average, which passed. Its 12 other rates are off twentyfold, and their changes between like cases by 106%, which missed. The worst are its only two of transition metals: Ti(NMe2)4 with NH3 is ten million times too slow, for no known reason, and Fe(CO)4 with H2, which changes spin, 20,000 times too fast. Its 20 activation energies are off by 7 kJ/mol (42%), which missed. In that order CCSD(T), which lacks that Ti case, is off by 6%, 16%, elevenfold, eightfold and 21%. Four more cases have no calculated rate. Nearly all the rates are of silanes and germanes, and none is of Mo, W, Ru, Rh or Ir, nor of an exchange between centres, a silylation, an addition to an oxo or a transfer of O."], "members": [{"member": "Ir(CH2CHCHCH2)Cp + Al(CH3)3 → Ir(CH2CHCHCH2)(CH3) + Al(CH3)2Cp (Cp is cyclopentadienyl, C5H5)", "ωB97M-V": 184.1, "PW6B95-D3(BJ)": 172.2, "PBE0-D3(BJ)": 174.6, "r²SCAN-D4": 161.9}, {"member": "Ir(CH2CHCHCH2)Cp + AlCl3 → Ir(CH2CHCHCH2)Cl + AlCpCl2 (Cp is cyclopentadienyl, C5H5)", "note": "Its own record has doubts.", "ωB97M-V": 165.2, "PW6B95-D3(BJ)": 149.7, "PBE0-D3(BJ)": 152.9, "r²SCAN-D4": 145.6}, {"member": "Ir(CH2CHCHCH2)Cp + AlH3 → IrH(CH2CHCHCH2) + AlH2Cp (Cp is cyclopentadienyl, C5H5)", "note": "Its own record has doubts.", "ωB97M-V": 164.3, "PW6B95-D3(BJ)": 153.7, "PBE0-D3(BJ)": 155.9, "r²SCAN-D4": 143.9}, {"member": "Ir(CH2CHCHCH2)Cp + CH3OH → Ir(CH2CHCHCH2)(CH3O) + CpH (Cp is cyclopentadienyl, C5H5)", "ωB97M-V": 181.1, "PW6B95-D3(BJ)": 176.6, "PBE0-D3(BJ)": 175.8, "r²SCAN-D4": 152.5}, {"member": "Ir(CH2CHCHCH2)Cp + HCOOH → Ir(CH2CHCHCH2)(HCOO) + CpH (Cp is cyclopentadienyl, C5H5)", "ωB97M-V": 123.1, "PW6B95-D3(BJ)": 124.7, "PBE0-D3(BJ)": 128.7, "r²SCAN-D4": 107.5}, {"member": "Ir(CH2CHCHCH2)Cp + HCl → Ir(CH2CHCHCH2)Cl + CpH (Cp is cyclopentadienyl, C5H5)", "ωB97M-V": 114.2, "PW6B95-D3(BJ)": 109.0, "PBE0-D3(BJ)": 108.1, "r²SCAN-D4": 94.5}, {"member": "Ir(CH2CHCHCH2)Cp + HI → Ir(CH2CHCHCH2)I + CpH (Cp is cyclopentadienyl, C5H5)", "ωB97M-V": 91.9, "PW6B95-D3(BJ)": 84.1, "PBE0-D3(BJ)": 82.2, "r²SCAN-D4": 73.2}, {"member": "Ir(CH2CHCHCH2)Cp + N2H4 → Ir(CH2CHCHCH2)(NH2NH) + CpH (Cp is cyclopentadienyl, C5H5)", "ωB97M-V": 155.1, "PW6B95-D3(BJ)": 153.6, "PBE0-D3(BJ)": 151.2, "r²SCAN-D4": 133.2}, {"member": "Ir(CH2CHCHCH2)Cp + SiH4 → Ir(CH2CHCHCH2)(SiH3) + CpH (Cp is cyclopentadienyl, C5H5)", "note": "Its own record has doubts.", "ωB97M-V": 200.0, "PW6B95-D3(BJ)": 199.2, "PBE0-D3(BJ)": 189.9, "r²SCAN-D4": 181.7}], "agreement": {"margin": 4.0, "all methods": {"on_each_member's_sign": {"agree": 9, "disagree": 0}, "on_each_pair's_order": {"agree": 32, "disagree": 1, "too_close_to_tell": 3}}, "PW6B95-D3(BJ) against ωB97M-V": {"on_each_member's_sign": {"agree": 9, "disagree": 0}, "on_each_pair's_order": {"agree": 32, "disagree": 0, "too_close_to_tell": 4}, "mean_difference": -6.24, "mean_absolute_difference_as_percent_of_the_mean_size": 4.3, "mean_absolute_difference_in_changes_between_members_as_percent_of_their_mean_size": 16.0}, "PBE0-D3(BJ) against ωB97M-V": {"on_each_member's_sign": {"agree": 9, "disagree": 0}, "on_each_pair's_order": {"agree": 33, "disagree": 0, "too_close_to_tell": 3}, "mean_difference": -6.63, "mean_absolute_difference_as_percent_of_the_mean_size": 5.1, "mean_absolute_difference_in_changes_between_members_as_percent_of_their_mean_size": 13.3}, "r²SCAN-D4 against ωB97M-V": {"on_each_member's_sign": {"agree": 9, "disagree": 0}, "on_each_pair's_order": {"agree": 34, "disagree": 0, "too_close_to_tell": 2}, "mean_difference": -20.6, "mean_absolute_difference_as_percent_of_the_mean_size": 13.4, "mean_absolute_difference_in_changes_between_members_as_percent_of_their_mean_size": 9.2}}}, {"quantity": "the enthalpy of the fastest path's highest saddle over the free reactants at 298 K, in kJ/mol", "methods_and_checks": ["Single points in def2-TZVPD in PySCF, on ωB97X-D3(BJ) structures (or in a few cases ωB97X-V's) that the learned potential OrbMol-v2 proposed, with harmonic thermal terms. Each is one reaction of free molecules in the gas, which was listed by rule, and the pair may react faster in another way. Against measurements on small molecules, ωB97M-V missed three of our five marks. Its reaction enthalpies are off by 7 kJ/mol on average (8%) in 27 cases with no transition metal, which passed, and by 20 (24%) in 14 with one, which missed. Its 16 rates of abstraction are off threefold on average, which passed. Its 12 other rates are off twentyfold, and their changes between like cases by 106%, which missed. The worst are its only two of transition metals: Ti(NMe2)4 with NH3 is ten million times too slow, for no known reason, and Fe(CO)4 with H2, which changes spin, 20,000 times too fast. Its 20 activation energies are off by 7 kJ/mol (42%), which missed. In that order CCSD(T), which lacks that Ti case, is off by 6%, 16%, elevenfold, eightfold and 21%. Four more cases have no calculated rate. Nearly all the rates are of silanes and germanes, and none is of Mo, W, Ru, Rh or Ir, nor of an exchange between centres, a silylation, an addition to an oxo or a transfer of O."], "members": [{"member": "Ir(CH2CHCHCH2)Cp + Al(CH3)3 → Ir(CH2CHCHCH2)(CH3) + Al(CH3)2Cp (Cp is cyclopentadienyl, C5H5)", "ωB97M-V": 85.0, "PW6B95-D3(BJ)": 75.9, "PBE0-D3(BJ)": 78.1, "r²SCAN-D4": 68.6}, {"member": "Ir(CH2CHCHCH2)Cp + AlCl3 → Ir(CH2CHCHCH2)Cl + AlCpCl2 (Cp is cyclopentadienyl, C5H5)", "note": "Its own record has doubts.", "ωB97M-V": 20.3, "PW6B95-D3(BJ)": 9.2, "PBE0-D3(BJ)": 11.9, "r²SCAN-D4": 6.9}, {"member": "Ir(CH2CHCHCH2)Cp + AlH3 → IrH(CH2CHCHCH2) + AlH2Cp (Cp is cyclopentadienyl, C5H5)", "note": "Its own record has doubts.", "ωB97M-V": 36.6, "PW6B95-D3(BJ)": 24.4, "PBE0-D3(BJ)": 25.0, "r²SCAN-D4": 17.3}, {"member": "Ir(CH2CHCHCH2)Cp + CH3OH → Ir(CH2CHCHCH2)(CH3O) + CpH (Cp is cyclopentadienyl, C5H5)", "ωB97M-V": 146.3, "PW6B95-D3(BJ)": 148.4, "PBE0-D3(BJ)": 131.1, "r²SCAN-D4": 105.6}, {"member": "Ir(CH2CHCHCH2)Cp + HCOOH → Ir(CH2CHCHCH2)(HCOO) + CpH (Cp is cyclopentadienyl, C5H5)", "ωB97M-V": 142.2, "PW6B95-D3(BJ)": 142.3, "PBE0-D3(BJ)": 126.6, "r²SCAN-D4": 99.3}, {"member": "Ir(CH2CHCHCH2)Cp + HCl → Ir(CH2CHCHCH2)Cl + CpH (Cp is cyclopentadienyl, C5H5)", "ωB97M-V": 120.7, "PW6B95-D3(BJ)": 116.1, "PBE0-D3(BJ)": 100.5, "r²SCAN-D4": 86.2}, {"member": "Ir(CH2CHCHCH2)Cp + HI → Ir(CH2CHCHCH2)I + CpH (Cp is cyclopentadienyl, C5H5)", "ωB97M-V": 102.7, "PW6B95-D3(BJ)": 94.3, "PBE0-D3(BJ)": 86.9, "r²SCAN-D4": 79.5}, {"member": "Ir(CH2CHCHCH2)Cp + N2H4 → Ir(CH2CHCHCH2)(NH2NH) + CpH (Cp is cyclopentadienyl, C5H5)", "ωB97M-V": 144.0, "PW6B95-D3(BJ)": 145.7, "PBE0-D3(BJ)": 122.7, "r²SCAN-D4": 102.3}, {"member": "Ir(CH2CHCHCH2)Cp + SiH4 → Ir(CH2CHCHCH2)(SiH3) + CpH (Cp is cyclopentadienyl, C5H5)", "note": "Its own record has doubts.", "ωB97M-V": 113.2, "PW6B95-D3(BJ)": 111.0, "PBE0-D3(BJ)": 103.8, "r²SCAN-D4": 98.6}], "agreement": {"margin": 4.0, "all methods": {"on_each_member's_sign": {"agree": 9, "disagree": 0}, "on_each_pair's_order": {"agree": 31, "disagree": 1, "too_close_to_tell": 4}}, "PW6B95-D3(BJ) against ωB97M-V": {"on_each_member's_sign": {"agree": 9, "disagree": 0}, "on_each_pair's_order": {"agree": 34, "disagree": 0, "too_close_to_tell": 2}, "mean_difference": -4.86, "mean_absolute_difference_as_percent_of_the_mean_size": 5.7, "mean_absolute_difference_in_changes_between_members_as_percent_of_their_mean_size": 12.5}, "PBE0-D3(BJ) against ωB97M-V": {"on_each_member's_sign": {"agree": 9, "disagree": 0}, "on_each_pair's_order": {"agree": 33, "disagree": 0, "too_close_to_tell": 3}, "mean_difference": -13.8, "mean_absolute_difference_as_percent_of_the_mean_size": 13.7, "mean_absolute_difference_in_changes_between_members_as_percent_of_their_mean_size": 11.5}, "r²SCAN-D4 against ωB97M-V": {"on_each_member's_sign": {"agree": 9, "disagree": 0}, "on_each_pair's_order": {"agree": 31, "disagree": 1, "too_close_to_tell": 4}, "mean_difference": -27.4, "mean_absolute_difference_as_percent_of_the_mean_size": 27.1, "mean_absolute_difference_in_changes_between_members_as_percent_of_their_mean_size": 27.4}}}]}